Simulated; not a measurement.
{"material": "Fm-3m Mg₂Ge(111) on P-31m InSiTe₃(0001)", "family": "junctions of semiconductors and insulators", "design": {"substrate": "InSiTe3", "film": "Mg2Ge", "fit": 1}, "method": "One abrupt interface between two stoichiometric slabs in vacuum, at 0 K, with the film strained to the substrate. Indices are on the axes of each space group's standard setting. Each crystal was relaxed beforehand in r²SCAN+rVV10 in VASP. The learned potential PET-MAD ranked its faces and endings, and with D3 chose the arrangement, and but for magnetic metals and some other magnets set the film's thinning and inner displacements and each slab's far face, which DFT holds as they are. r²SCAN+rVV10 in our DFT code (PAW, 480 eV, dipole correction) relaxed up to 6 Å on each side of the interface, and the same atoms of each slab alone, for up to three pairs of endings. The values are those of the pair with the highest work of separation less the cost of its two cuts, which is the potential's less what the bare slabs gain in DFT. Band edges are those of the unstrained bulk crystals in HSE06, plus any spin–orbit shift from r²SCAN in VASP, lined up by the atoms' potentials in each slab's middle, and followed to the interface along any field there.", "check_against_measurements": {"summary": "The valence offsets were compared with published measurements on 103 pairs, whatever face was measured, and the conduction offsets on 40, many of them derived from measured gaps. They were 0.91 and 0.93 eV off (root mean square). Half of the valence offsets were within 0.38 eV, but 19 missed by over 1 eV, and the worst by 3.9 eV. Sorted afterwards, those with a face that is said to be made neutral by a partly filled plane, or with a warning of a field, did no better than predicting no change, and those with a gap of over 6 eV were about 1.2 eV off. The work and the dipole are unchecked. About a fifth of the library was added after this comparison: most of its magnets, ordered alloys and semimetals, every crystal of over 24 atoms, and those with Pr, Nd or a noble gas.", "properties": {"valence offset": {"bar": "missed, with a mean error in a change of 0.92 eV, against a bar of 0.35 and 1.76 for predicting no change", "least_change_taken_as_resolved": "0.95 eV"}, "conduction offset": {"bar": "missed, with a mean error in a change of 0.70 eV, against a bar of 0.35 and 1.42 for predicting no change", "least_change_taken_as_resolved": "0.95 eV"}}}, "known_limit": "Our DFT code often warns that a k-mesh, which is shifted off Γ, lacks the crystal's symmetry. For 107 bulk crystals with that warning, the HSE06 gaps were within 0.1 eV of VASP's. Its effect on the slabs is untested.", "warnings": ["Nothing tests how far the two crystals would react in time, or whether this interface could be grown. Other faces, endings or oxygen contents can give very different values."], "caution": "Some of these results are doubtful; see the notes after them.", "substrate": {"formula": "InSiTe3", "space_group": "P-31m", "lattice_lengths_A": [7.08, 7.08, 7.206], "face": "(0001)", "cells_in_the_ending": 1, "outer_planes_before_relaxing": "Te₃, Si at 0.7 Å, In₂ at 1.9 Å", "on_the_relaxed_bare_face": "each element's outermost atom lies at a depth of 0.0 Å for Te, 0.7 Å for Si and 1.9 Å for In", "hse06_gap_eV": 0.87, "r2scan_rvv10_gap_without_spin_orbit_coupling_eV": 0.67, "spin_orbit_coupling_included": true, "bare_ionisation_energy_eV": 5.45, "bare_electron_affinity_eV": 4.57}, "film": {"formula": "Mg2Ge", "space_group": "Fm-3m", "lattice_lengths_A": [6.343, 6.343, 6.343], "face": "(111)", "cells_in_the_ending": 1, "outer_planes_before_relaxing": "Mg, Ge at 0.9 Å, Mg at 1.8 Å", "on_the_relaxed_bare_face": "each element's outermost atom lies at a depth of 0.0 Å for Mg and 0.6 Å for Ge", "note": "The lattice lengths are the unstrained crystal's, and the bare levels the strained film's.", "hse06_gap_eV": 0.42, "r2scan_rvv10_gap_without_spin_orbit_coupling_eV": 0.39, "spin_orbit_coupling_included": true, "bare_ionisation_energy_eV": 3.59, "bare_electron_affinity_eV": 3.17}, "fit": "7 cells of Mg₂Ge(111) on 3 of InSiTe₃(0001), with [12-3] along [1-100], in 130.2 Å² and 267 atoms; the film is strained by +3.4% and +3.4% in the plane and −1.4% along its normal", "values": {"valence_offset_eV": 0.63, "conduction_offset_eV": 0.18, "work_of_separation_J_per_m2": 0.44, "shortest_distance_across_A": 2.89, "interface_dipole_eV": -1.22, "alignment": "staggered (type II), with the lower conduction edge in InSiTe₃ and the higher valence edge in Mg₂Ge"}, "standard_errors": {"valence_offset_eV": 0.2, "conduction_offset_eV": 0.2, "interface_dipole_eV": 0.2}, "definitions": {"valence_offset_eV": "The film's valence edge less the substrate's.", "conduction_offset_eV": "The film's conduction edge less the substrate's.", "work_of_separation_J_per_m2": "The energy to part the interface into two relaxed slabs, with the film still strained.", "shortest_distance_across_A": "The shortest distance between an atom of the substrate and one of the film.", "interface_dipole_eV": "How far joining raises the film's levels against the substrate's, from where a common vacuum level puts them.", "standard_errors": "Rough allowances for tied endings, a field in a slab, charge in r²SCAN's bands or a semimetal's gap on the k-mesh. They aren't statistical, and leave out the method's own error."}, "search": ["the learned potential PET-MAD, with D3's dispersion, relaxed 32 placings, and has a work of separation of 0.61 J/m² for this one", "InSiTe₃ ends, before relaxing and in one cell of its face, in Te₃, Si at 0.7 Å, In₂ at 1.9 Å", "Mg₂Ge ends, before relaxing and in one cell of its face, in Mg, Ge at 0.9 Å, Mg at 1.8 Å"], "other_endings": [], "bonding": "shortest distance across 2.89 Å (Mg–Te, the film's atom first); contacts within 1.17 times their covalent radii and 0.7 Å of both atoms' shortest: Mg–Te 5.4 per nm² at 2.89–3.19 Å", "structure": {"cell_A": [[0.0, 12.263, 0.0], [-10.62, -6.131, 0.0], [0.0, 0.0, 64.8]], "symbols": "Te Te Te Si In In Si Te Te Te Te Te Te Si In In Si Te Te Te Te Te Te Si In In Si Te Te Te Te Te Te Si In In Si Te Te Te Te Te Te Si In In Si Te Te Te Te Te Te Si In In Si Te Te Te Te Te Te Si In In Si Te Te Te Te Te Te Si In In Si Te Te Te Te Te Te Si In In Si Te Te Te Te Te Te Si In In Si Te Te Te Te Te Te Si In In Si Te Te Te Te Te Te Si In In Si Te Te Te Mg Ge Mg Mg Ge Mg Mg Ge Mg Mg Ge Mg Mg Ge Mg Mg Ge Mg Mg Ge Mg Mg Ge Mg Mg Ge Mg Mg Ge Mg Mg Ge Mg Mg Ge Mg Mg Ge Mg Mg Ge Mg Mg Ge Mg Mg Ge Mg Mg Ge Mg Mg Ge Mg Mg Ge Mg Mg Ge Mg Mg Ge Mg Mg Ge Mg Mg Ge Mg Mg Ge Mg Mg Ge Mg Mg Ge Mg Mg Ge Mg Mg Ge Mg Mg Ge Mg Mg Ge Mg Mg Ge Mg Mg Ge Mg Mg Ge Mg Mg Ge Mg Mg Ge Mg Mg Ge Mg Mg Ge Mg Mg Ge Mg Mg Ge Mg Mg Ge Mg Mg Ge Mg Mg Ge Mg Mg Ge Mg Mg Ge Mg Mg Ge Mg Mg Ge Mg Mg Ge Mg Mg Ge Mg Mg Ge Mg", "substrate_atoms": 120, "positions_from_the_learned_potential_A": [[-9.42, 4.05, 6.73], [-5.88, 2.07, 6.73], [-5.94, 6.13, 6.73], [-7.08, -0.01, 7.47], [-7.08, 4.09, 8.62], [-3.54, 2.05, 8.62], [-7.08, 0.0, 9.77], [-8.28, 2.08, 10.51], [-4.74, 4.05, 10.51], [-8.22, 6.13, 10.51], [-9.42, 4.05, 13.92], [-5.88, 2.08, 13.92], [-5.94, 6.13, 13.92], [-7.08, 0.0, 14.66], [-7.08, 4.09, 15.82], [-3.54, 2.04, 15.82], [-7.08, 0.0, 16.97], [-8.28, 2.08, 17.72], [-4.74, 4.05, 17.72], [-8.22, 6.13, 17.72], [-9.42, 4.05, 21.13], [-5.88, 2.08, 21.13], [-5.94, 6.13, 21.13], [-7.08, 0.0, 21.87], [-7.08, 4.09, 23.03], [-3.54, 2.04, 23.03], [-7.08, 0.0, 24.18], [-8.28, 2.08, 24.92], [-4.74, 4.05, 24.92], [-8.22, 6.13, 24.92], [-9.5, 4.06, 28.15], [-5.91, 2.05, 28.16], [-5.86, 6.11, 28.2], [-7.04, 0.0, 29.04], [-7.15, 4.08, 29.94], [-3.6, 2.05, 30.0], [-6.99, 0.05, 31.33], [-8.33, 2.13, 31.96], [-4.73, 3.93, 32.02], [-8.16, 6.04, 31.95], [-2.34, 4.05, 6.73], [-9.42, -4.06, 6.73], [-9.48, -0.01, 6.73], [-0.0, 12.26, 7.47], [-10.62, -2.04, 8.62], [-7.08, -4.09, 8.62], [-10.62, 6.13, 9.77], [-1.2, 2.08, 10.51], [-8.28, -2.08, 10.51], [-1.14, 6.13, 10.51], [-2.34, 4.05, 13.92], [-9.42, -4.05, 13.92], [-9.48, -0.0, 13.92], [0.0, 0.0, 14.66], [-10.62, -2.04, 15.82], [-7.08, -4.09, 15.82], [0.0, 0.0, 16.97], [-1.2, 2.08, 17.72], [-8.28, -2.08, 17.72], [-1.14, 6.13, 17.72], [-2.34, 4.05, 21.13], [-9.42, -4.05, 21.13], [-9.48, -0.0, 21.13], [0.0, 0.0, 21.87], [-10.62, -2.04, 23.03], [-7.08, -4.09, 23.03], [0.0, 0.0, 24.18], [-1.2, 2.08, 24.92], [-8.28, -2.08, 24.92], [-1.14, 6.13, 24.92], [-2.28, 4.05, 28.26], [-9.35, -4.1, 28.23], [-9.43, -0.06, 28.26], [-10.6, -6.12, 29.0], [-10.53, -2.12, 30.08], [-6.99, 8.12, 30.08], [-10.58, 6.13, 31.29], [-1.0, 2.12, 32.09], [-8.11, -2.04, 32.09], [-1.09, 6.1, 32.0], [-5.88, -2.08, 6.73], [-2.34, 8.2, 6.73], [-2.4, -0.01, 6.73], [-3.54, 6.13, 7.47], [-3.54, 10.22, 8.62], [-10.62, 2.05, 8.62], [-3.54, 6.13, 9.77], [-4.74, 8.21, 10.51], [-1.2, 10.19, 10.51], [-4.68, -0.0, 10.51], [-5.88, -2.08, 13.92], [-2.34, 8.21, 13.92], [-2.4, -0.0, 13.92], [-3.54, 6.13, 14.66], [-3.54, 10.22, 15.82], [-10.62, 2.04, 15.82], [-3.54, 6.13, 16.97], [-4.74, 8.21, 17.72], [-1.2, 10.19, 17.72], [-4.68, -0.0, 17.72], [-5.88, -2.08, 21.13], [-2.34, 8.21, 21.13], [-2.4, -0.0, 21.13], [-3.54, 6.13, 21.87], [-3.54, 10.22, 23.03], [-10.62, 2.04, 23.03], [-3.54, 6.13, 24.18], [-4.74, 8.21, 24.92], [-1.2, 10.19, 24.92], [-4.68, -0.0, 24.92], [-5.85, -2.06, 28.27], [-2.37, 8.16, 28.29], [-2.36, 0.04, 28.19], [-3.51, 6.07, 29.07], [-3.49, -1.95, 30.05], [-10.6, 2.02, 30.0], [-3.51, 6.04, 31.37], [-4.72, 8.09, 32.12], [-1.24, 10.22, 32.04], [-4.6, 0.06, 32.06], [-4.67, 0.05, 58.07], [-6.69, 1.8, 57.45], [-7.19, -0.82, 56.47], [-6.69, 1.8, 54.68], [-7.19, -0.82, 53.76], [-4.66, 0.05, 52.88], [-7.19, -0.82, 51.05], [-4.66, 0.05, 50.16], [-6.69, 1.8, 49.27], [-4.66, 0.05, 47.44], [-6.69, 1.8, 46.55], [-7.19, -0.82, 45.66], [-6.69, 1.8, 43.83], [-7.19, -0.82, 42.94], [-4.66, 0.05, 42.05], [-7.19, -0.82, 40.22], [-4.67, 0.06, 39.36], [-6.67, 1.8, 38.38], [-4.66, 0.05, 36.56], [-6.67, 1.78, 35.66], [-7.23, -0.91, 34.81], [-7.7, -3.45, 58.07], [-9.72, -1.7, 57.45], [-10.23, -4.33, 56.47], [-9.72, -1.7, 54.68], [-10.23, -4.33, 53.76], [-7.7, -3.45, 52.88], [-10.23, -4.33, 51.05], [-7.7, -3.45, 50.16], [-9.72, -1.7, 49.27], [-7.7, -3.45, 47.44], [-9.72, -1.7, 46.55], [-10.23, -4.33, 45.66], [-9.72, -1.7, 43.83], [-10.23, -4.33, 42.94], [-7.7, -3.45, 42.05], [-10.23, -4.33, 40.22], [-7.7, -3.46, 39.35], [-9.73, -1.71, 38.43], [-7.7, -3.47, 36.58], [-9.74, -1.71, 35.75], [-10.28, -4.28, 34.79], [-3.15, 7.94, 58.07], [-5.17, -2.58, 57.45], [-5.68, 7.06, 56.47], [-5.17, -2.58, 54.68], [-5.68, 7.06, 53.76], [-3.15, 7.94, 52.88], [-5.67, 7.06, 51.05], [-3.15, 7.93, 50.16], [-5.17, -2.58, 49.27], [-3.15, 7.93, 47.44], [-5.17, -2.58, 46.55], [-5.68, 7.06, 45.66], [-5.17, -2.58, 43.83], [-5.67, 7.06, 42.94], [-3.15, 7.94, 42.05], [-5.67, 7.06, 40.22], [-3.14, 7.94, 39.35], [-5.17, -2.56, 38.41], [-3.14, 7.95, 36.58], [-5.16, -2.55, 35.71], [-5.63, 7.11, 34.79], [-0.11, 11.44, 58.07], [-2.14, 0.93, 57.45], [-2.64, 10.56, 56.47], [-2.13, 0.93, 54.68], [-2.64, 10.56, 53.76], [-0.11, 11.44, 52.88], [-2.64, 10.56, 51.05], [-0.11, 11.44, 50.16], [-2.14, 0.93, 49.27], [-0.11, 11.44, 47.44], [-2.13, 0.93, 46.55], [-2.64, 10.56, 45.66], [-2.13, 0.93, 43.83], [-2.64, 10.56, 42.94], [-0.11, 11.44, 42.05], [-2.64, 10.56, 40.22], [-0.11, 11.44, 39.34], [-2.15, 0.91, 38.39], [-0.1, 11.44, 36.55], [-2.16, 0.92, 35.68], [-2.6, 10.56, 34.76], [-6.18, 4.43, 58.07], [-8.21, 6.18, 57.45], [-8.71, 3.56, 56.47], [-8.2, 6.18, 54.68], [-8.71, 3.56, 53.76], [-6.18, 4.43, 52.88], [-8.71, 3.56, 51.05], [-6.18, 4.43, 50.16], [-8.2, 6.18, 49.27], [-6.18, 4.43, 47.44], [-8.2, 6.18, 46.55], [-8.71, 3.56, 45.66], [-8.2, 6.18, 43.83], [-8.71, 3.55, 42.94], [-6.18, 4.43, 42.05], [-8.71, 3.56, 40.22], [-6.18, 4.43, 39.34], [-8.21, 6.18, 38.4], [-6.18, 4.43, 36.54], [-8.21, 6.18, 35.68], [-8.69, 3.48, 34.76], [-1.63, 3.56, 58.07], [-3.66, 5.31, 57.45], [-4.16, 2.68, 56.47], [-3.65, 5.31, 54.68], [-4.16, 2.68, 53.76], [-1.63, 3.56, 52.88], [-4.16, 2.68, 51.05], [-1.63, 3.55, 50.16], [-3.65, 5.31, 49.27], [-1.63, 3.56, 47.44], [-3.65, 5.31, 46.55], [-4.16, 2.68, 45.66], [-3.65, 5.31, 43.83], [-4.16, 2.68, 42.94], [-1.63, 3.56, 42.05], [-4.16, 2.68, 40.22], [-1.64, 3.55, 39.36], [-3.66, 5.32, 38.4], [-1.66, 3.55, 36.59], [-3.65, 5.32, 35.71], [-4.16, 2.71, 34.73], [-9.22, 0.93, 58.07], [-0.62, 8.81, 57.45], [-1.12, 6.18, 56.47], [-0.62, 8.81, 54.68], [-1.12, 6.18, 53.76], [-9.22, 0.93, 52.88], [-1.12, 6.18, 51.05], [-9.21, 0.93, 50.16], [-0.62, 8.81, 49.27], [-9.21, 0.93, 47.44], [-0.62, 8.81, 46.55], [-1.12, 6.18, 45.66], [-0.62, 8.81, 43.83], [-1.12, 6.18, 42.94], [-9.22, 0.93, 42.05], [-1.12, 6.18, 40.22], [-9.21, 0.93, 39.36], [-0.6, 8.81, 38.4], [-9.19, 0.92, 36.59], [-0.59, 8.8, 35.71], [-1.11, 6.18, 34.89]], "relaxed_positions_A": [[-9.42, 4.05, 6.73], [-5.88, 2.07, 6.73], [-5.94, 6.13, 6.73], [-7.08, -0.01, 7.47], [-7.08, 4.09, 8.62], [-3.54, 2.05, 8.62], [-7.08, 0.0, 9.77], [-8.28, 2.08, 10.51], [-4.74, 4.05, 10.51], [-8.22, 6.13, 10.51], [-9.42, 4.05, 13.92], [-5.88, 2.08, 13.92], [-5.94, 6.13, 13.92], [-7.08, 0.0, 14.66], [-7.08, 4.09, 15.82], [-3.54, 2.04, 15.82], [-7.08, 0.0, 16.97], [-8.28, 2.08, 17.72], [-4.74, 4.05, 17.72], [-8.22, 6.13, 17.72], [-9.42, 4.05, 21.13], [-5.88, 2.08, 21.13], [-5.94, 6.13, 21.13], [-7.08, 0.0, 21.87], [-7.08, 4.09, 23.03], [-3.54, 2.04, 23.03], [-7.08, 0.0, 24.18], [-8.28, 2.08, 24.92], [-4.74, 4.05, 24.92], [-8.22, 6.13, 24.92], [-9.49, 4.06, 28.16], [-5.91, 2.05, 28.18], [-5.84, 6.12, 28.21], [-7.05, -0.01, 29.03], [-7.14, 4.1, 29.97], [-3.61, 2.04, 30.05], [-7.01, 0.03, 31.35], [-8.31, 2.1, 32.01], [-4.74, 3.94, 32.05], [-8.17, 6.03, 32.01], [-2.34, 4.05, 6.73], [-9.42, -4.06, 6.73], [-9.48, -0.01, 6.73], [-0.0, 12.26, 7.47], [-10.62, -2.04, 8.62], [-7.08, -4.09, 8.62], [-10.62, 6.13, 9.77], [-1.2, 2.08, 10.51], [-8.28, -2.08, 10.51], [-1.14, 6.13, 10.51], [-2.34, 4.05, 13.92], [-9.42, -4.05, 13.92], [-9.48, 0.0, 13.92], [0.0, 0.0, 14.66], [-10.62, -2.04, 15.82], [-7.08, -4.09, 15.82], [0.0, 0.0, 16.97], [-1.2, 2.08, 17.72], [-8.28, -2.08, 17.72], [-1.14, 6.13, 17.72], [-2.34, 4.05, 21.13], [-9.42, -4.05, 21.13], [-9.48, 0.0, 21.13], [0.0, 0.0, 21.87], [-10.62, -2.04, 23.03], [-7.08, -4.09, 23.03], [0.0, 0.0, 24.18], [-1.2, 2.08, 24.92], [-8.28, -2.08, 24.92], [-1.14, 6.13, 24.92], [-2.29, 4.04, 28.29], [-9.36, -4.11, 28.24], [-9.44, -0.09, 28.28], [-10.61, -6.13, 29.02], [-10.54, -2.16, 30.13], [-6.99, 8.12, 30.13], [-10.59, 6.11, 31.34], [-1.03, 2.1, 32.15], [-8.12, -2.07, 32.14], [-1.09, 6.08, 32.03], [-5.88, -2.08, 6.73], [-2.34, 8.2, 6.73], [-2.4, -0.01, 6.73], [-3.54, 6.13, 7.47], [-3.54, 10.22, 8.62], [-10.62, 2.05, 8.62], [-3.54, 6.13, 9.77], [-4.74, 8.21, 10.51], [-1.2, 10.19, 10.51], [-4.68, 0.0, 10.51], [-5.88, -2.08, 13.92], [-2.34, 8.21, 13.92], [-2.4, 0.0, 13.92], [-3.54, 6.13, 14.66], [-3.54, 10.22, 15.82], [-10.62, 2.04, 15.82], [-3.54, 6.13, 16.97], [-4.74, 8.21, 17.72], [-1.2, 10.19, 17.72], [-4.68, 0.0, 17.72], [-5.88, -2.08, 21.13], [-2.34, 8.21, 21.13], [-2.4, 0.0, 21.13], [-3.54, 6.13, 21.87], [-3.54, 10.22, 23.03], [-10.62, 2.04, 23.03], [-3.54, 6.13, 24.18], [-4.74, 8.21, 24.92], [-1.2, 10.19, 24.92], [-4.68, 0.0, 24.92], [-5.86, -2.07, 28.26], [-2.35, 8.17, 28.31], [-2.36, 0.03, 28.22], [-3.51, 6.08, 29.09], [-3.51, -1.97, 30.1], [-10.58, 2.01, 30.06], [-3.52, 6.03, 31.41], [-4.72, 8.08, 32.18], [-1.24, 10.2, 32.09], [-4.63, 0.04, 32.12], [-4.67, 0.06, 58.1], [-6.69, 1.81, 57.48], [-7.2, -0.82, 56.5], [-6.69, 1.81, 54.71], [-7.2, -0.82, 53.79], [-4.67, 0.06, 52.91], [-7.2, -0.82, 51.08], [-4.67, 0.06, 50.19], [-6.69, 1.81, 49.3], [-4.67, 0.06, 47.47], [-6.69, 1.81, 46.58], [-7.2, -0.82, 45.69], [-6.69, 1.81, 43.86], [-7.19, -0.82, 42.97], [-4.67, 0.06, 42.08], [-7.2, -0.82, 40.25], [-4.67, 0.07, 39.37], [-6.68, 1.81, 38.42], [-4.66, 0.06, 36.59], [-6.67, 1.79, 35.67], [-7.21, -0.87, 34.87], [-7.7, -3.44, 58.1], [-9.73, -1.69, 57.48], [-10.23, -4.32, 56.5], [-9.72, -1.69, 54.71], [-10.23, -4.32, 53.79], [-7.7, -3.44, 52.91], [-10.23, -4.32, 51.08], [-7.7, -3.44, 50.19], [-9.72, -1.69, 49.3], [-7.7, -3.44, 47.47], [-9.72, -1.69, 46.58], [-10.23, -4.32, 45.69], [-9.72, -1.69, 43.86], [-10.23, -4.32, 42.97], [-7.7, -3.44, 42.08], [-10.23, -4.32, 40.25], [-7.7, -3.44, 39.36], [-9.73, -1.7, 38.45], [-7.71, -3.45, 36.61], [-9.74, -1.7, 35.75], [-10.27, -4.27, 34.86], [-3.15, 7.94, 58.1], [-5.18, -2.57, 57.48], [-5.68, 7.07, 56.5], [-5.17, -2.57, 54.71], [-5.68, 7.07, 53.79], [-3.15, 7.94, 52.91], [-5.68, 7.07, 51.08], [-3.15, 7.94, 50.19], [-5.17, -2.57, 49.3], [-3.15, 7.94, 47.47], [-5.17, -2.57, 46.58], [-5.68, 7.07, 45.69], [-5.17, -2.57, 43.86], [-5.68, 7.07, 42.97], [-3.15, 7.94, 42.08], [-5.68, 7.07, 40.25], [-3.15, 7.95, 39.37], [-5.17, -2.55, 38.44], [-3.13, 7.96, 36.61], [-5.15, -2.54, 35.72], [-5.64, 7.11, 34.86], [-0.12, 11.45, 58.1], [-2.14, 0.93, 57.48], [-2.64, 10.57, 56.5], [-2.14, 0.94, 54.71], [-2.64, 10.57, 53.79], [-0.12, 11.45, 52.91], [-2.64, 10.57, 51.08], [-0.12, 11.45, 50.19], [-2.14, 0.94, 49.3], [-0.12, 11.45, 47.47], [-2.14, 0.93, 46.58], [-2.64, 10.57, 45.69], [-2.14, 0.94, 43.86], [-2.64, 10.57, 42.97], [-0.12, 11.45, 42.08], [-2.64, 10.57, 40.25], [-0.12, 11.45, 39.36], [-2.14, 0.93, 38.43], [-0.11, 11.44, 36.58], [-2.16, 0.93, 35.68], [-2.62, 10.58, 34.82], [-6.19, 4.44, 58.1], [-8.21, 6.19, 57.48], [-8.71, 3.56, 56.5], [-8.21, 6.19, 54.71], [-8.71, 3.56, 53.79], [-6.18, 4.44, 52.91], [-8.71, 3.56, 51.08], [-6.18, 4.44, 50.19], [-8.21, 6.19, 49.3], [-6.18, 4.44, 47.47], [-8.21, 6.19, 46.58], [-8.71, 3.56, 45.69], [-8.21, 6.19, 43.86], [-8.71, 3.56, 42.97], [-6.18, 4.44, 42.08], [-8.71, 3.56, 40.25], [-6.19, 4.44, 39.35], [-8.21, 6.19, 38.42], [-6.17, 4.44, 36.58], [-8.21, 6.2, 35.67], [-8.7, 3.51, 34.85], [-1.63, 3.56, 58.1], [-3.66, 5.31, 57.48], [-4.16, 2.69, 56.5], [-3.65, 5.31, 54.71], [-4.16, 2.69, 53.79], [-1.63, 3.56, 52.91], [-4.16, 2.69, 51.08], [-1.63, 3.56, 50.19], [-3.66, 5.32, 49.3], [-1.63, 3.56, 47.47], [-3.65, 5.31, 46.58], [-4.16, 2.69, 45.69], [-3.66, 5.31, 43.86], [-4.16, 2.69, 42.97], [-1.63, 3.56, 42.08], [-4.16, 2.69, 40.25], [-1.64, 3.56, 39.37], [-3.66, 5.33, 38.43], [-1.66, 3.56, 36.61], [-3.65, 5.33, 35.71], [-4.17, 2.72, 34.8], [-9.22, 0.94, 58.1], [-0.62, 8.82, 57.48], [-1.13, 6.19, 56.5], [-0.62, 8.82, 54.71], [-1.13, 6.19, 53.79], [-9.22, 0.94, 52.91], [-1.13, 6.19, 51.08], [-9.22, 0.93, 50.19], [-0.62, 8.82, 49.3], [-9.22, 0.94, 47.47], [-0.62, 8.82, 46.58], [-1.13, 6.19, 45.69], [-0.62, 8.82, 43.86], [-1.13, 6.19, 42.97], [-9.22, 0.94, 42.08], [-1.13, 6.19, 40.25], [-9.21, 0.93, 39.37], [-0.61, 8.82, 38.44], [-9.2, 0.92, 36.61], [-0.59, 8.81, 35.72], [-1.12, 6.2, 34.92]], "largest_force_eV_per_A": 0.02}, "notes_on_the_results": {"warnings": ["In r²SCAN's narrower gaps the two crystals' bands overlap, so charge that passes between them may make the offsets too small."]}, "run_times": ["structure search with the learned potential PET-MAD and D3 (267 atoms): 424 s on 16 vCPUs (AMD EPYC).", "r²SCAN+rVV10 potentials and edges of a bulk crystal in our DFT code, 2 runs (3 to 10 atoms): 4 to 5 s each on 16 vCPUs (AMD EPYC).", "HSE06 band edges of a bulk crystal in our DFT code, 2 runs (3 to 10 atoms): 9 to 15 s each on 16 vCPUs (AMD EPYC).", "r²SCAN+rVV10 relaxation of a slab in our DFT code, 3 runs (120 to 267 atoms): 109 to 1,428 s each on 16 vCPUs (AMD EPYC).", "r²SCAN+rVV10 single point of a slab in our DFT code, 3 runs (120 to 267 atoms): 87 to 740 s each on 16 vCPUs (AMD EPYC)."]}